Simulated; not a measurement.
{"material": "Fm-3m Ni(111) on Fm-3m NiO(100)", "family": "metals on semiconductors and insulators", "design": {"substrate": "NiO", "film": "Ni", "fit": 1}, "method": "One abrupt interface between two stoichiometric slabs in vacuum, at 0 K, with the film strained to the substrate. Indices are on the axes of each space group's standard setting. Each crystal was relaxed beforehand in r²SCAN+rVV10 in VASP. The learned potential PET-MAD ranked its faces and endings, and with D3 chose the arrangement, and but for magnetic metals and some other magnets set the film's thinning and inner displacements and each slab's far face, which DFT holds as they are. r²SCAN+rVV10 in our DFT code (PAW, 480 eV, dipole correction) relaxed up to 6 Å on each side of the interface, and the same atoms of each slab alone, for up to three pairs of endings. The values are those of the pair with the highest work of separation less the cost of its two cuts, which is the potential's less what the bare slabs gain in DFT. Band edges are those of the unstrained bulk crystals in HSE06, plus any spin–orbit shift from r²SCAN in VASP, lined up by the atoms' potentials in each slab's middle, and followed to the interface along any field there.", "check_against_measurements": {"summary": "The barriers were compared with published measurements on 249 pairs, whatever face was measured and with a pair's two barriers related by its measured gap, and were 0.45 eV off for electrons and 0.53 for holes (root mean square), with the largest misses on wide gaps. Their differences between two substrates under one metal beat predicting none, though for electrons only narrowly without the gaps of over 5 eV, but those between two metals on one substrate didn't: they were 0.44 eV off against 0.38, though 70% of those measured at 0.2 eV or more had the right sign. The works were compared with those of 62 pairs, mostly from liquid drops on ceramics or glass and then raised by 28% (the median by which the solid metals' calculated surface energies exceed their liquids' measured surface tensions), and were 0.76 J/m² too high on average, most of all on nitrides, SiC and diamond, and their differences were worse than predicting none (1.04 against 0.54 J/m²). The dipole is unchecked. Where two metals' barriers were calculated to differ by 0.65 eV or more, the measured difference was typically a third of that, so a ranking of metals is the calculation's, and may not hold in real contacts. The 25 electron barriers that were calculated at 0.6 eV or less, with 1.5 eV or more for holes, were 0.5 eV too low on average. About a fifth of the library was added after this comparison: most of its magnets, ordered alloys and semimetals, every crystal of over 24 atoms, and those with Pr, Nd or a noble gas. Eleven electron barriers with those metals, seven of them Cr's, were then 0.77 eV off, or 0.43 without Cr on BN, which was 2.2 eV too low. Three more were stopped unfinished.", "properties": {"electron barrier": {"bar": "missed, with an error in a change of substrate of 0.63 eV, against a bar of 0.40 and 1.31 for predicting no change", "least_change_taken_as_resolved": "0.65 eV"}, "hole barrier": {"bar": "missed, with an error in a change of substrate of 0.80 eV, against a bar of 0.40 and 1.71 for predicting no change", "least_change_taken_as_resolved": "0.8 eV"}}, "failed": {"a barrier's change between two metals on one substrate": "an error of 0.44 eV, against a bar of 0.40 and 0.38 for predicting no change", "work of separation": "an error in a change of 1.04 J/m², against a bar of 0.45 and 0.54 for predicting no change"}}, "known_limit": "Against measurements of liquid metals on crystals with a gap, this method's works of separation did worse than predicting no change. They are those of ideal, clean faces, and can be many times the measured ones, above all on diamond, SiC and nitrides. Our DFT code often warns that a k-mesh, which is shifted off Γ, lacks the crystal's symmetry. For 107 bulk crystals with that warning, the HSE06 gaps were within 0.1 eV of VASP's. Its effect on the slabs is untested.", "warnings": ["HSE06 can miss a magnet's gap by over 1 eV. It makes those of iron(III)'s and chromium(III)'s oxides too wide, and those of manganese(II)'s compounds too narrow.", "Only one relative direction of the two magnets' spins was tried.", "Nothing tests how far the two crystals would react in time, or whether this interface could be grown. Other faces, endings or oxygen contents can give very different values."], "substrate": {"formula": "NiO", "space_group": "Fm-3m", "lattice_lengths_A": [4.149, 4.149, 4.149], "face": "(100)", "cells_in_the_ending": 1, "outer_planes_before_relaxing": "Ni₂O₂, Ni₂O₂ at 2.1 Å", "on_the_relaxed_bare_face": "each element's outermost atom lies at a depth of 0.0 Å for O and 0.0 Å for Ni", "space_group_note": "The group is that without the spins. The cell was relaxed in a magnetic order of lower symmetry.", "hse06_gap_eV": 4.63, "r2scan_rvv10_gap_without_spin_orbit_coupling_eV": 2.4, "spin_orbit_coupling_included": false, "bare_ionisation_energy_eV": 6.06, "bare_electron_affinity_eV": 1.43}, "film": {"formula": "Ni", "space_group": "Fm-3m", "lattice_lengths_A": [3.469, 3.469, 3.469], "face": "(111)", "cells_in_the_ending": 1, "outer_planes_before_relaxing": "Ni, Ni at 2.0 Å", "note": "The lattice lengths are the unstrained crystal's, and the bare levels the strained film's.", "bare_work_function_eV": 4.99}, "fit": "10 cells of Ni(111) on 3 of NiO(100), with [2-31] along [01-3], in 51.6 Å² and 168 atoms; the film is strained by +1.5% and −2.4% in the plane and +0.5% along its normal", "values": {"electron_barrier_eV": 2.46, "hole_barrier_eV": 2.16, "work_of_separation_J_per_m2": 2.02, "shortest_distance_across_A": 2.06, "interface_dipole_eV": 1.1}, "standard_errors": {}, "definitions": {"electron_barrier_eV": "The substrate's conduction edge less the Fermi level.", "hole_barrier_eV": "The Fermi level less the substrate's valence edge.", "work_of_separation_J_per_m2": "The energy to part the interface into two relaxed slabs, with the film still strained.", "shortest_distance_across_A": "The shortest distance between an atom of the substrate and one of the film.", "interface_dipole_eV": "How far joining raises the film's levels against the substrate's, from where a common vacuum level puts them."}, "search": ["the learned potential PET-MAD, with D3's dispersion, relaxed 32 placings, and has a work of separation of 1.23 J/m² for this one", "NiO ends, before relaxing and in one cell of its face, in Ni₂O₂, Ni₂O₂ at 2.1 Å", "the potential has no spin, and was given Mg in place of Ni", "in the search, ferromagnetic Ni kept its bulk's structure throughout"], "other_endings": [], "bonding": "shortest distance across 2.06 Å (Ni–O, the film's atom first); contacts within 1.17 times their covalent radii and 0.7 Å of both atoms' shortest: Ni–O 3.9 per nm² at 2.06 Å, Ni–Ni 15.5 per nm² at 2.38–2.55 Å", "magnetism": ["bulk NiO is antiferromagnetic, with 1.6 µB on Ni, which came lowest from 3 collinear starts in VASP's r²SCAN before it was relaxed, by 170 meV for each magnetic atom; longer and non-collinear orders weren't tried, and the real crystal's may differ", "in our DFT code's spheres, which differ from VASP's, its magnetic atoms nearest the interface have 1.4 to 1.5 µB on Ni, against 1.6 µB on Ni at the bare face; inside the slab they have 1.6 µB on Ni", "NiO's cells are counted as magnetic ones, and its slab's moments needn't cancel", "with spins started as in the bulk, the joined cell has 45.1 µB, and its parts 45.6"], "moments_of_the_structures_atoms_bohr_magnetons": [1.56, 0.06, -1.56, -0.06, 1.58, -0.03, -1.58, 0.03, 1.56, -0.0, -1.56, 0.0, 1.57, -0.0, -1.57, 0.0, 1.57, -0.0, -1.57, 0.0, 1.57, 0.0, -1.57, 0.0, 1.56, -0.0, -1.57, -0.0, 1.56, -0.0, -1.56, -0.01, 1.4, -0.01, -1.46, 0.05, 1.56, 0.06, -1.56, -0.06, 1.58, -0.03, -1.58, 0.03, 1.56, -0.0, -1.56, 0.0, 1.57, -0.0, -1.57, 0.0, 1.57, -0.0, -1.57, -0.0, 1.57, 0.0, -1.57, -0.0, 1.57, 0.01, -1.57, 0.0, 1.58, 0.02, -1.56, -0.0, 1.4, -0.02, -1.43, 0.06, 1.56, 0.06, -1.56, -0.06, 1.58, -0.03, -1.58, 0.03, 1.56, -0.0, -1.56, 0.0, 1.57, -0.0, -1.57, 0.0, 1.57, -0.0, -1.57, 0.0, 1.57, 0.0, -1.57, 0.0, 1.57, 0.0, -1.57, 0.0, 1.57, -0.0, -1.56, -0.01, 1.44, -0.01, -1.44, 0.06, 0.85, 0.85, 0.8, 0.79, 0.84, 0.87, 0.86, 0.85, 0.79, 0.79, 0.8, 0.85, 0.86, 0.84, 0.78, 0.79, 0.83, 0.74, 0.86, 0.84, 0.8, 0.79, 0.83, 0.89, 0.86, 0.85, 0.79, 0.79, 0.8, 0.75, 0.86, 0.85, 0.79, 0.78, 0.84, 0.87, 0.86, 0.85, 0.78, 0.79, 0.8, 0.92, 0.86, 0.85, 0.79, 0.78, 0.84, 0.63, 0.86, 0.85, 0.78, 0.79, 0.8, 0.62, 0.86, 0.85, 0.78, 0.8, 0.81, 0.92], "structure": {"cell_A": [[2.936, 5.862, 0.0], [-5.873, 5.862, 0.0], [0.0, 0.0, 43.2]], "symbols": "Ni O Ni O Ni O Ni O Ni O Ni O Ni O Ni O Ni O Ni O Ni O Ni O Ni O Ni O Ni O Ni O Ni O Ni O Ni O Ni O Ni O Ni O Ni O Ni O Ni O Ni O Ni O Ni O Ni O Ni O Ni O Ni O Ni O Ni O Ni O Ni O Ni O Ni O Ni O Ni O Ni O Ni O Ni O Ni O Ni O Ni O Ni O Ni O Ni O Ni O Ni O Ni O Ni O Ni O Ni Ni Ni Ni Ni Ni Ni Ni Ni Ni Ni Ni Ni Ni Ni Ni Ni Ni Ni Ni Ni Ni Ni Ni Ni Ni Ni Ni Ni Ni Ni Ni Ni Ni Ni Ni Ni Ni Ni Ni Ni Ni Ni Ni Ni Ni Ni Ni Ni Ni Ni Ni Ni Ni Ni Ni Ni Ni Ni Ni", "substrate_atoms": 108, "positions_from_the_learned_potential_A": [[-2.94, 11.7, 6.85], [-1.47, 7.3, 6.84], [-2.94, 8.77, 6.85], [-1.47, 10.24, 6.84], [-1.47, 7.3, 8.95], [-2.94, 8.77, 8.97], [-1.47, 10.23, 8.95], [-2.94, 11.7, 8.96], [-2.94, 8.77, 11.05], [-1.47, 10.23, 11.07], [-2.94, 11.7, 11.05], [-1.47, 7.3, 11.07], [-1.47, 10.23, 13.16], [-2.94, 11.7, 13.16], [-1.47, 7.3, 13.16], [-2.94, 8.77, 13.16], [-2.94, 11.7, 15.23], [-1.47, 7.31, 15.23], [-2.94, 8.77, 15.23], [-1.47, 10.24, 15.23], [-1.47, 7.31, 17.31], [-2.94, 8.78, 17.31], [-1.47, 10.24, 17.31], [-2.94, 11.71, 17.31], [-2.94, 8.78, 19.43], [-1.47, 10.24, 19.39], [-2.94, 11.71, 19.43], [-1.47, 7.31, 19.39], [-1.47, 10.24, 21.53], [-2.93, 11.71, 21.49], [-1.47, 7.31, 21.54], [-2.94, 8.78, 21.49], [-2.92, 5.84, 23.67], [-1.47, 7.32, 23.62], [-2.93, 8.78, 23.69], [-1.47, 10.24, 23.59], [-0.0, 5.84, 6.85], [-4.41, 7.3, 6.84], [-0.0, 2.91, 6.85], [1.47, 4.37, 6.84], [-4.41, 7.3, 8.95], [-0.0, 2.91, 8.97], [1.47, 4.37, 8.95], [-0.0, 5.84, 8.96], [-0.0, 2.91, 11.05], [1.47, 4.37, 11.07], [-0.0, 5.84, 11.05], [-4.41, 7.3, 11.07], [1.47, 4.37, 13.16], [0.0, 5.84, 13.16], [-4.4, 7.3, 13.16], [0.0, 2.91, 13.16], [0.0, 5.84, 15.23], [-4.4, 7.31, 15.23], [0.0, 2.91, 15.23], [1.47, 4.38, 15.23], [-4.4, 7.31, 17.31], [0.0, 2.92, 17.31], [1.47, 4.38, 17.31], [0.0, 5.85, 17.31], [0.0, 2.92, 19.43], [1.47, 4.38, 19.39], [0.0, 5.85, 19.43], [-4.4, 7.31, 19.39], [1.47, 4.38, 21.54], [0.0, 5.85, 21.49], [-4.4, 7.31, 21.53], [0.0, 2.92, 21.49], [-2.93, 11.7, 23.67], [-4.4, 7.31, 23.59], [0.01, 2.91, 23.67], [1.47, 4.39, 23.62], [-2.94, 5.84, 6.85], [1.47, 7.3, 6.84], [-0.0, 8.77, 6.85], [-1.47, 4.37, 6.84], [1.47, 7.3, 8.95], [-0.0, 8.77, 8.97], [-1.47, 4.37, 8.95], [-2.94, 5.84, 8.96], [-0.0, 8.77, 11.05], [-1.47, 4.37, 11.07], [-2.94, 5.84, 11.05], [1.47, 7.3, 11.07], [-1.47, 4.37, 13.16], [-2.94, 5.84, 13.16], [1.47, 7.3, 13.16], [0.0, 8.77, 13.16], [-2.94, 5.84, 15.23], [1.47, 7.31, 15.23], [0.0, 8.77, 15.23], [-1.47, 4.38, 15.23], [1.47, 7.31, 17.31], [0.0, 8.78, 17.31], [-1.47, 4.38, 17.31], [-2.94, 5.85, 17.31], [0.0, 8.78, 19.43], [-1.47, 4.38, 19.39], [-2.93, 5.85, 19.43], [1.47, 7.31, 19.39], [-1.46, 4.38, 21.53], [-2.93, 5.85, 21.49], [1.47, 7.31, 21.53], [0.0, 8.78, 21.49], [0.0, 5.85, 23.69], [1.47, 7.31, 23.59], [0.01, 8.77, 23.67], [-1.46, 4.38, 23.59], [-2.79, 8.63, 36.36], [-1.42, 9.02, 34.35], [-1.81, 7.65, 32.34], [-2.79, 8.63, 30.33], [-1.42, 9.02, 28.32], [-1.81, 7.65, 26.3], [2.5, 5.11, 36.36], [-4.94, 5.5, 34.35], [-2.4, 10.0, 32.34], [2.5, 5.11, 30.33], [-4.94, 5.5, 28.32], [-2.4, 10.0, 26.3], [-4.55, 6.87, 36.36], [-3.18, 7.26, 34.35], [-3.57, 5.9, 32.34], [-4.55, 6.87, 30.33], [-3.18, 7.26, 28.32], [-3.57, 5.9, 26.3], [0.15, 5.7, 36.36], [1.52, 6.09, 34.35], [1.13, 4.72, 32.34], [0.15, 5.7, 30.33], [1.52, 6.09, 28.32], [1.13, 4.72, 26.3], [-1.03, 1.6, 36.36], [0.34, 1.99, 34.35], [-0.05, 0.62, 32.34], [-1.03, 1.6, 30.33], [0.34, 1.99, 28.32], [-0.05, 0.62, 26.3], [0.73, 3.36, 36.36], [-3.77, 9.61, 34.35], [-4.16, 8.24, 32.34], [0.73, 3.36, 30.33], [-3.77, 9.61, 28.32], [-4.16, 8.24, 26.3], [-0.44, 8.05, 36.36], [-2.01, 2.57, 34.35], [0.54, 7.07, 32.34], [-0.44, 8.05, 30.33], [-2.01, 2.57, 28.32], [0.54, 7.07, 26.3], [-1.61, 3.94, 36.36], [-0.24, 4.33, 34.35], [-0.64, 2.96, 32.34], [-1.61, 3.94, 30.33], [-0.24, 4.33, 28.32], [-0.64, 2.96, 26.3], [-3.96, 4.53, 36.36], [-2.59, 4.92, 34.35], [-2.98, 3.55, 32.34], [-3.96, 4.53, 30.33], [-2.59, 4.92, 28.32], [-2.98, 3.55, 26.3], [-2.2, 6.29, 36.36], [-0.83, 6.68, 34.35], [-1.22, 5.31, 32.34], [-2.2, 6.29, 30.33], [-0.83, 6.68, 28.32], [-1.22, 5.31, 26.3]], "relaxed_positions_A": [[-2.94, 11.7, 6.85], [-1.47, 7.3, 6.84], [-2.94, 8.77, 6.85], [-1.47, 10.24, 6.84], [-1.47, 7.3, 8.95], [-2.94, 8.77, 8.97], [-1.47, 10.23, 8.95], [-2.94, 11.7, 8.96], [-2.94, 8.77, 11.05], [-1.47, 10.23, 11.07], [-2.94, 11.7, 11.05], [-1.47, 7.3, 11.07], [-1.47, 10.23, 13.16], [-2.94, 11.7, 13.16], [-1.47, 7.3, 13.16], [-2.94, 8.77, 13.16], [-2.94, 11.7, 15.23], [-1.47, 7.31, 15.23], [-2.94, 8.77, 15.23], [-1.47, 10.24, 15.23], [-1.47, 7.31, 17.31], [-2.94, 8.78, 17.31], [-1.47, 10.24, 17.31], [-2.94, 11.71, 17.31], [-2.96, 8.81, 19.4], [-1.49, 10.27, 19.39], [-2.96, 11.74, 19.4], [-1.49, 7.35, 19.4], [-1.52, 10.32, 21.48], [-2.99, 11.78, 21.48], [-1.53, 7.38, 21.48], [-2.99, 8.85, 21.48], [-3.03, 5.93, 23.63], [-1.56, 7.41, 23.56], [-3.01, 8.89, 23.57], [-1.56, 10.34, 23.53], [-0.0, 5.84, 6.85], [-4.41, 7.3, 6.84], [-0.0, 2.91, 6.85], [1.47, 4.37, 6.84], [-4.41, 7.3, 8.95], [-0.0, 2.91, 8.97], [1.47, 4.37, 8.95], [-0.0, 5.84, 8.96], [-0.0, 2.91, 11.05], [1.47, 4.37, 11.07], [-0.0, 5.84, 11.05], [-4.41, 7.3, 11.07], [1.47, 4.37, 13.16], [0.0, 5.84, 13.16], [-4.4, 7.3, 13.16], [0.0, 2.91, 13.16], [0.0, 5.84, 15.23], [-4.4, 7.31, 15.23], [0.0, 2.91, 15.23], [1.47, 4.38, 15.23], [-4.4, 7.31, 17.31], [0.0, 2.92, 17.31], [1.47, 4.38, 17.31], [0.0, 5.85, 17.31], [-0.03, 2.95, 19.4], [1.44, 4.41, 19.4], [-0.03, 5.88, 19.4], [-4.43, 7.35, 19.4], [1.41, 4.45, 21.48], [-0.06, 5.92, 21.48], [-4.46, 7.38, 21.49], [-0.05, 2.98, 21.49], [-3.0, 11.82, 23.63], [-4.46, 7.44, 23.55], [-0.08, 3.01, 23.62], [1.39, 4.5, 23.56], [-2.94, 5.84, 6.85], [1.47, 7.3, 6.84], [-0.0, 8.77, 6.85], [-1.47, 4.37, 6.84], [1.47, 7.3, 8.95], [-0.0, 8.77, 8.97], [-1.47, 4.37, 8.95], [-2.94, 5.84, 8.96], [-0.0, 8.77, 11.05], [-1.47, 4.37, 11.07], [-2.94, 5.84, 11.05], [1.47, 7.3, 11.07], [-1.47, 4.37, 13.16], [-2.94, 5.84, 13.16], [1.47, 7.3, 13.16], [0.0, 8.77, 13.16], [-2.94, 5.84, 15.23], [1.47, 7.31, 15.23], [0.0, 8.77, 15.23], [-1.47, 4.38, 15.23], [1.47, 7.31, 17.31], [0.0, 8.78, 17.31], [-1.47, 4.38, 17.31], [-2.94, 5.85, 17.31], [-0.02, 8.81, 19.4], [-1.49, 4.41, 19.4], [-2.96, 5.88, 19.4], [1.44, 7.35, 19.4], [-1.52, 4.45, 21.49], [-2.99, 5.92, 21.47], [1.42, 7.38, 21.5], [-0.05, 8.84, 21.49], [-0.08, 5.94, 23.57], [1.37, 7.39, 23.57], [-0.08, 8.88, 23.61], [-1.53, 4.49, 23.55], [-2.63, 8.47, 35.86], [-1.26, 8.86, 33.85], [-1.65, 7.5, 31.84], [-2.66, 8.51, 29.82], [-1.32, 8.88, 27.81], [-1.68, 7.53, 25.61], [2.66, 4.96, 35.86], [-4.78, 5.35, 33.85], [-2.24, 9.84, 31.84], [2.61, 4.97, 29.83], [-4.82, 5.37, 27.89], [-2.22, 9.91, 25.76], [-4.39, 6.71, 35.86], [-3.02, 7.1, 33.85], [-3.41, 5.74, 31.84], [-4.41, 6.74, 29.85], [-3.04, 7.16, 27.81], [-3.44, 5.77, 25.97], [0.31, 5.54, 35.86], [1.68, 5.93, 33.85], [1.29, 4.56, 31.84], [0.27, 5.57, 29.81], [1.62, 5.95, 27.8], [1.26, 4.58, 25.61], [-0.87, 1.44, 35.86], [0.5, 1.83, 33.85], [0.11, 0.46, 31.84], [-0.9, 1.45, 29.85], [0.48, 1.87, 27.88], [0.08, 0.48, 25.98], [0.9, 3.2, 35.86], [-3.61, 9.45, 33.85], [-4.0, 8.08, 31.84], [0.88, 3.24, 29.83], [-3.65, 9.48, 27.73], [-4.09, 8.05, 25.72], [-0.28, 7.89, 35.86], [-1.84, 2.41, 33.85], [0.7, 6.91, 31.84], [-0.32, 7.9, 29.83], [-1.89, 2.43, 27.89], [0.73, 7.0, 25.7], [-1.45, 3.78, 35.86], [-0.08, 4.17, 33.85], [-0.47, 2.81, 31.84], [-1.47, 3.81, 29.85], [-0.11, 4.23, 27.81], [-0.51, 2.84, 25.98], [-3.8, 4.37, 35.86], [-2.43, 4.76, 33.85], [-2.82, 3.39, 31.84], [-3.83, 4.39, 29.85], [-2.46, 4.8, 27.89], [-2.86, 3.43, 25.98], [-2.04, 6.13, 35.86], [-0.67, 6.52, 33.85], [-1.06, 5.15, 31.84], [-2.06, 6.17, 29.83], [-0.71, 6.55, 27.71], [-1.14, 5.12, 25.72]], "largest_force_eV_per_A": 0.034}, "run_times": ["structure search with the learned potential PET-MAD and D3 (168 atoms): 313 s on 16 vCPUs (AMD EPYC).", "r²SCAN+rVV10 potentials and edges of a bulk crystal in our DFT code (4 atoms): 7 s on 16 vCPUs (AMD EPYC).", "HSE06 band edges of a bulk crystal in our DFT code (4 atoms): 9 s on 16 vCPUs (AMD EPYC).", "r²SCAN+rVV10 relaxation of a slab in our DFT code, 5 runs (60 to 168 atoms): 108 to 3,834 s each on 16 vCPUs (AMD EPYC).", "r²SCAN+rVV10 single point of a slab in our DFT code (168 atoms): 993 s on 60 vCPUs (Intel Xeon).", "r²SCAN+rVV10 single point of a slab in our DFT code, 2 runs (60 to 108 atoms): 79 to 368 s each on 16 vCPUs (AMD EPYC)."]}